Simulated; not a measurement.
{"series": "Selective deposition: MoF₆ [molybdenum hexafluoride] on a layer of BuPO₃H₂ [butylphosphonic acid] on each surface", "what_changes": "the surface", "about": "These values are gathered from the members' own records, and the series may have further members that aren't given here. A pair of members is compared in the methods that have both. The methods disagree on it if two put it in opposite orders, each by more than any stated margin, and it's otherwise too close to tell if one is within that margin. Signs are counted likewise. A percentage is null where the mean size is within the margin. Agreement between methods doesn't show that they're right.", "quantities": [{"quantity": "the whole precursor's adsorption energy on the full layer, in eV", "methods_and_checks": ["Plane-wave PAW DFT on slabs in the DFT code. Learned potentials proposed the structures, r²SCAN+rVV10 converged them, and any other method is a single point on those. Energies have no zero-point terms. Each member has the fastest of its searched reactions, by transition-state theory at 250 °C and 10 Pa, so the sort can change along the series. A product can fall back until its by-product leaves, or until a further step uses it up, which is assumed to take a second. An H atom that splits off an arriving molecule on a metal is assumed not to return. The layer is one packing in a small periodic cell, on an ideal slab, and a missing molecule repeats in every cell. A real layer has a range of gaps, and boundaries and dirt, and can spread aside to make room. A co-reactant can also change it, as by hydrolysing a silane's remaining ligands. So these numbers don't say whether a real film grows. No barrier in a layer has been checked against a measurement. Forty cases on layers were searched again, from another seed and with twice the effort. In r²SCAN+rVV10, 76 bound states moved by 0.06 eV on average (5% of the binding), and three were lower by 0.2 to 0.9 eV. 126 reactions' tops moved by 0.15 eV (13% of their mean distance from the gas's level): 12 were lower by 0.2 to 1.3 eV, and 14 higher by 0.2 to 1.0. So the fastest rate at 250 °C moved over a hundredfold on 17 of 75 faces. Both searches share their potentials and their rules for sites, and can miss the same path. These are calculated steps on ideal slabs, and no forecast of whether or where a film grows, even where the methods agree. A rule that we built on such steps called 22 of 50 published cases of selective deposition rightly (44%), where always saying “no selectivity” gets 25."], "members": [{"member": "amorphous Al₂O₃ with 7.2 OH per nm²", "r²SCAN+rVV10": -0.39, "rev-vdW-DF2": -0.3, "optB88-vdW": -0.49, "HSE06-D3(BJ)": -0.37}, {"member": "amorphous SiO₂ with 4.1 OH per nm²", "r²SCAN+rVV10": -0.98, "rev-vdW-DF2": -0.51, "optB88-vdW": -0.92, "HSE06-D3(BJ)": -0.63}, {"member": "bare Mo(110)", "note": "It's held by a transfer of charge, with no bond, and so this depends on its coverage.", "r²SCAN+rVV10": -1.52, "rev-vdW-DF2": -1.3, "optB88-vdW": -1.47}, {"member": "bare W(110)", "note": "It's held by a transfer of charge, with no bond, and so this depends on its coverage.", "r²SCAN+rVV10": -2.12, "rev-vdW-DF2": -1.71, "optB88-vdW": -1.97}]}, {"quantity": "the energy of the fastest reaction's top on the full layer, from the reactants, in eV", "methods_and_checks": ["Plane-wave PAW DFT on slabs in the DFT code. Learned potentials proposed the structures, r²SCAN+rVV10 converged them, and any other method is a single point on those. Energies have no zero-point terms. Each member has the fastest of its searched reactions, by transition-state theory at 250 °C and 10 Pa, so the sort can change along the series. A product can fall back until its by-product leaves, or until a further step uses it up, which is assumed to take a second. An H atom that splits off an arriving molecule on a metal is assumed not to return. The layer is one packing in a small periodic cell, on an ideal slab, and a missing molecule repeats in every cell. A real layer has a range of gaps, and boundaries and dirt, and can spread aside to make room. A co-reactant can also change it, as by hydrolysing a silane's remaining ligands. So these numbers don't say whether a real film grows. No barrier in a layer has been checked against a measurement. Forty cases on layers were searched again, from another seed and with twice the effort. In r²SCAN+rVV10, 76 bound states moved by 0.06 eV on average (5% of the binding), and three were lower by 0.2 to 0.9 eV. 126 reactions' tops moved by 0.15 eV (13% of their mean distance from the gas's level): 12 were lower by 0.2 to 1.3 eV, and 14 higher by 0.2 to 1.0. So the fastest rate at 250 °C moved over a hundredfold on 17 of 75 faces. Both searches share their potentials and their rules for sites, and can miss the same path. These are calculated steps on ideal slabs, and no forecast of whether or where a film grows, even where the methods agree. A rule that we built on such steps called 22 of 50 published cases of selective deposition rightly (44%), where always saying “no selectivity” gets 25."], "members": [{"member": "amorphous Al₂O₃ with 7.2 OH per nm²", "note": "[C₄H₉O₃P]H* + MoF₆ → [C₄H₉O₃P]MoF₅* + HF, where the inhibitor's group is in square brackets. Somewhere on its path other bonds changed too, or an inhibitor was pushed up.", "r²SCAN+rVV10": 0.99, "rev-vdW-DF2": 1.3, "optB88-vdW": 1.05, "HSE06-D3(BJ)": 1.4}, {"member": "amorphous SiO₂ with 4.1 OH per nm²", "note": "[C₄H₉O₃P]H* + MoF₆ → [C₄H₉O₃P]MoF₅* + HF, where the inhibitor's group is in square brackets. Its top is a constrained structure, and no saddle. Its products apart lie higher still.", "r²SCAN+rVV10": 0.03, "rev-vdW-DF2": 0.27, "optB88-vdW": 0.01, "HSE06-D3(BJ)": 0.24}, {"member": "bare Mo(110)", "note": "MoF₆ → its products* (Mo–F parted). Its top is a constrained structure, and no saddle. Somewhere on its path inhibitors have moved across the face, with no barrier calculated for that. Somewhere on its path other bonds changed too, or an inhibitor was pushed up.", "rev-vdW-DF2": 2.15, "optB88-vdW": 1.79}, {"member": "bare W(110)", "note": "[C₄H₁₀O₃P]H* + MoF₆ → [C₄H₁₀O₃P]MoF₅* + HF, where the inhibitor's group is in square brackets. The single point of the reaction's top lies 0.66 eV below the run that made its structure, so the two are probably in different electronic states. Somewhere on its path other bonds changed too, or an inhibitor was pushed up.", "r²SCAN+rVV10": -1.03, "rev-vdW-DF2": -0.43, "optB88-vdW": -0.8}]}, {"quantity": "the whole precursor's adsorption energy on the layer with one molecule missing, in eV", "methods_and_checks": ["Plane-wave PAW DFT on slabs in the DFT code. Learned potentials proposed the structures, r²SCAN+rVV10 converged them, and any other method is a single point on those. Energies have no zero-point terms. Each member has the fastest of its searched reactions, by transition-state theory at 250 °C and 10 Pa, so the sort can change along the series. A product can fall back until its by-product leaves, or until a further step uses it up, which is assumed to take a second. An H atom that splits off an arriving molecule on a metal is assumed not to return. The layer is one packing in a small periodic cell, on an ideal slab, and a missing molecule repeats in every cell. A real layer has a range of gaps, and boundaries and dirt, and can spread aside to make room. A co-reactant can also change it, as by hydrolysing a silane's remaining ligands. So these numbers don't say whether a real film grows. No barrier in a layer has been checked against a measurement. Forty cases on layers were searched again, from another seed and with twice the effort. In r²SCAN+rVV10, 76 bound states moved by 0.06 eV on average (5% of the binding), and three were lower by 0.2 to 0.9 eV. 126 reactions' tops moved by 0.15 eV (13% of their mean distance from the gas's level): 12 were lower by 0.2 to 1.3 eV, and 14 higher by 0.2 to 1.0. So the fastest rate at 250 °C moved over a hundredfold on 17 of 75 faces. Both searches share their potentials and their rules for sites, and can miss the same path. These are calculated steps on ideal slabs, and no forecast of whether or where a film grows, even where the methods agree. A rule that we built on such steps called 22 of 50 published cases of selective deposition rightly (44%), where always saying “no selectivity” gets 25."], "members": [{"member": "amorphous Al₂O₃ with 7.2 OH per nm²", "r²SCAN+rVV10": -0.97, "rev-vdW-DF2": -0.64, "optB88-vdW": -0.89, "HSE06-D3(BJ)": -0.9}, {"member": "amorphous SiO₂ with 4.1 OH per nm²", "r²SCAN+rVV10": -1.09, "rev-vdW-DF2": -0.77, "optB88-vdW": -1.1, "HSE06-D3(BJ)": -0.97}, {"member": "bare Mo(110)", "note": "It's held by a transfer of charge, with no bond, and so this depends on its coverage.", "r²SCAN+rVV10": -2.15, "rev-vdW-DF2": -1.74, "optB88-vdW": -2.0}, {"member": "bare W(110)", "r²SCAN+rVV10": -3.85, "rev-vdW-DF2": -2.75, "optB88-vdW": -3.23}]}, {"quantity": "the energy of the fastest reaction's top on the layer with one molecule missing, from the reactants, in eV", "methods_and_checks": ["Plane-wave PAW DFT on slabs in the DFT code. Learned potentials proposed the structures, r²SCAN+rVV10 converged them, and any other method is a single point on those. Energies have no zero-point terms. Each member has the fastest of its searched reactions, by transition-state theory at 250 °C and 10 Pa, so the sort can change along the series. A product can fall back until its by-product leaves, or until a further step uses it up, which is assumed to take a second. An H atom that splits off an arriving molecule on a metal is assumed not to return. The layer is one packing in a small periodic cell, on an ideal slab, and a missing molecule repeats in every cell. A real layer has a range of gaps, and boundaries and dirt, and can spread aside to make room. A co-reactant can also change it, as by hydrolysing a silane's remaining ligands. So these numbers don't say whether a real film grows. No barrier in a layer has been checked against a measurement. Forty cases on layers were searched again, from another seed and with twice the effort. In r²SCAN+rVV10, 76 bound states moved by 0.06 eV on average (5% of the binding), and three were lower by 0.2 to 0.9 eV. 126 reactions' tops moved by 0.15 eV (13% of their mean distance from the gas's level): 12 were lower by 0.2 to 1.3 eV, and 14 higher by 0.2 to 1.0. So the fastest rate at 250 °C moved over a hundredfold on 17 of 75 faces. Both searches share their potentials and their rules for sites, and can miss the same path. These are calculated steps on ideal slabs, and no forecast of whether or where a film grows, even where the methods agree. A rule that we built on such steps called 22 of 50 published cases of selective deposition rightly (44%), where always saying “no selectivity” gets 25."], "members": [{"member": "amorphous Al₂O₃ with 7.2 OH per nm²", "note": "[C₄H₉O₃P]H* + MoF₆ → [C₄H₉O₃P]MoF₅* + HF, where the inhibitor's group is in square brackets. Its top is a constrained structure, and no saddle. Somewhere on its path other bonds changed too, or an inhibitor was pushed up.", "r²SCAN+rVV10": -0.33, "rev-vdW-DF2": 0.0, "optB88-vdW": -0.31, "HSE06-D3(BJ)": -0.06}, {"member": "amorphous SiO₂ with 4.1 OH per nm²", "note": "[C₄H₉O₃P]H* + MoF₆ → [C₄H₉O₃P]MoF₅* + HF, where the inhibitor's group is in square brackets. Its top is a constrained structure, and no saddle. Its products apart lie higher still.", "r²SCAN+rVV10": -0.18, "rev-vdW-DF2": 0.05, "optB88-vdW": -0.28, "HSE06-D3(BJ)": -0.02}, {"member": "bare Mo(110)", "note": "[C₄H₉O₃P]H* + MoF₆ → [C₄H₉O₃P]MoF₅* + HF, where the inhibitor's group is in square brackets. Its top is a constrained structure, and no saddle.", "r²SCAN+rVV10": -1.08, "rev-vdW-DF2": -0.1, "optB88-vdW": -0.41}, {"member": "bare W(110)", "note": "[C₄H₉O₃P]H* + MoF₆ → [C₄H₉O₃P]MoF₅* + HF, where the inhibitor's group is in square brackets.", "r²SCAN+rVV10": -2.98, "rev-vdW-DF2": -1.81, "optB88-vdW": -2.28}]}]}